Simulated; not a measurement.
{"film": "amorphous In–Ga oxide (In:Ga = 1:5)", "defect": "an oxygen vacancy", "series": "Oxygen vacancies in amorphous In–Ga oxide (In:Ga = 1:5), from site to site", "method": "Plane-wave PAW DFT in our DFT code, at the one k-point (¼, ¼, ¼) and at the film's own fixed lattice. r²SCAN found the structures, with the middle of a smooth cutoff at 330 eV in the searches and then at 540 eV. HSE06, DD-PBE0 and HISS are single points at those structures, at 510 eV. DD-PBE0 has 1/ε∞ = 0.298 of exact exchange, by the film's calculated ε∞, and HISS is a double range-separated hybrid. An even number of electrons was relaxed without spin, and then tested for a lower magnetic state in r²SCAN, but in the hybrids only at saddles with a narrow gap. \"HSE06, relaxed\" is no single point, but has each structure converged again in HSE06. At each charge DFT relaxed starting structures about the site, and for a full shell that stayed there a learned potential proposed more. The lowest form at the site was taken, which needn't be the lowest in the cell. Where hops were searched, it then settled, step by step, into any lower minimum that it reaches with its electrons kept, either over less than 0.2 eV or, if that minimum is no hop away, by a way no higher than its lowest hop. Values are for the settled form unless they say otherwise. A vacancy lies at that O site of the perfect film which is left over when all O are matched to those by the least movement, so it can move while trapped electrons stay on some of the same metals. An ionised one often settles at another site, and its main level then includes that move. Annealing, which wasn't done, would let an ionised one find lower sites and the glass close up further about it, and so raise its levels. A hop moves an O or H by over 1.5 Å to another site, or changes what an H is bonded to. It keeps any trapped electrons at every minimum and saddle on its way, and in r²SCAN has a barrier back of at least 0.15 eV. Its barrier is r²SCAN's highest saddle over the start, with no zero-point energy or correction for images. Where it has several, those within 0.1 eV of that one were tested too, and some lower ones, as where its prefactor is large. Its rate adds the waiting time over any of them that lengthens the wait by a quarter or more in some method. An untested one may still be the slowest. A rate is along that one way, and counts no time in any minimum but the start. A hop's end may fall further. A single hop may be undone, so these aren't the activation energies of diffusion. Climbing-image nudged elastic bands (NEBs) ran towards the likeliest neighbouring minima. A saddle was sought at each hump, and any that converged was relaxed down both sides, until saddles, or NEBs with no hump, joined the two ends, or a few rounds had run. The lowest hops found are given, with each sort of end in turn. Rates are from harmonic transition-state theory with quantum modes and no thermal expansion, times Skodje and Truhlar's tunnelling factor for a parabolic barrier. A prefactor is one saddle's rate divided by exp(−barrier/kT), so it includes the zero-point energy, which the barrier leaves out. Every method's rate has r²SCAN's prefactor, in which any other mode within 15 cm⁻¹ of zero counts as 15. The modes are the whole cell's, at the lower cutoff. Structures and charges are r²SCAN's. In, Ga and Zn count as bonded to O within 2.65, 2.35 and 2.5 Å, and to H within 2.45, 2.2 and 2.25. A bond to O is broken or made if it passes that by 0.15 Å on both sides. Coordinates are in Å from the O, the vacant site, the H or the middle of two H.", "film's_making": "The film is modelled by 8 cubic, periodic and stoichiometric cells of 180 atoms, with no surface and no hydrogen of their own. A learned potential cooled each from a melt, at 10 K/ps from 1,900 to 700 K, at no pressure. r²SCAN relaxed the cells to zero pressure, though a cube keeps a shear stress of about 1 GPa, and aged them: it put a vacancy (neutral, and +2) or a proton at each O, or a hydride beside each metal atom, relaxed, undid that and relaxed again, and kept any form that was over 0.04 eV lower with no O–O or metal–metal bond. A wider search can still find lower ones. A sputtered or ALD film isn't made so, and its structure may differ.", "known_errors": "At 34 sites r²SCAN's search was repeated with twice the effort and another seed. Of their 50 lowest barriers, 37 stayed within 0.05 eV. The rest moved by a median of 24%, and three several-fold, mostly as the defect began in another form. At the full cutoff and with opposite finite differences, 12 hops' r²SCAN prefactors moved by 0.08 of a decade (root mean square; 20%), but the harmonic approximation itself wasn't tested. Converged again in cells eight times as large, in r²SCAN at the lower cutoff, 61 barriers moved by 0.10 eV (root mean square; 12% of their mean), and most where the defect rearranges the film widely. Nine more had saddles whose filled level lay over r²SCAN's conduction edge or within 0.3 eV of it, and at least four of those ionised. Even with their electrons kept at the defect, the nine fell by 25% on average (17% in HSE06 at those structures), and two by over 75%. At the same structures, 31 r²SCAN barriers differed in VASP by 0.05 eV (root mean square; 6%). Against the RPA at the same structures, 36 barriers of defects with H were on average 12% lower in r²SCAN, and 7 to 8% in HSE06 and DD-PBE0, while HISS's scattered by 12%. For 24 of bare vacancies, the root mean square difference was 5% in HSE06 and DD-PBE0, 10% in r²SCAN and 14% in HISS. ", "lab_check": "We found no measured barrier or rate that is known to be this defect's, so these values are unchecked. Models of films' anneals and transistors' drift that were built on like calculations have missed their tests against measurements.", "cell": {"atoms": "In12 Ga60 O108", "side_Å": 12.97, "film's_density_g/cm³": 5.5}, "site": "cell 1, site 81 (InGa3), an O that was chosen at random, apart from its cell's others", "charges": [{"charge": "+2", "start": {"vacant_O_site_in_the_perfect_film": {"its_metals_(and_how_many_O_each_has)": "Ga at 1.91 Å (4 O), Ga at 2.06 Å (5 O), Ga at 2.07 Å (5 O), In at 2.33 Å (6 O)", "Bader_charge_e": -1.33, "electron's_potential_energy_over_the_mean_at_O_eV": -0.27}}, "search": "12 relaxations at neighbouring places, 33 NEBs and 34 saddles", "hops": [{"hop": "the vacancy moves", "saddles_on_the_way": 3, "at_the_highest": "a rearrangement on the way", "film's_change": {"furthest_move": "O by 1.62 Å", "move_over_0.5_Å": "8 O, 2 Ga and 1 In", "bonds_broken": "1 In–O and 4 Ga–O", "bonds_made": "4 In–O and 3 Ga–O"}, "saddle": {"its_unstable_mode_moves_most": "Ga", "moving_O's_metals": "Ga at 1.79 Å (4 O), In at 2.14 Å (6 O)", "atoms_within_3.5_Å_of_the_moving_O_xyz": "O 0.00 0.00 0.00; Ga -0.32 1.75 0.16; In 0.77 -1.10 -1.66; Ga -1.51 -0.86 2.17; O 1.45 -2.44 -0.19; O -1.30 -2.15 -1.43; O 0.73 2.41 1.60; O -2.11 2.11 -0.05; O 2.88 -0.11 0.77; Ga 2.25 -1.71 1.24; O -0.02 2.86 -1.38; O 1.02 0.72 -2.93; O -2.08 0.87 2.30; O -1.10 -2.51 1.69; Ga 2.42 1.52 1.55; O -3.16 -0.69 0.58; Ga -2.98 -1.43 -1.12", "imaginary_wavenumber_cm⁻¹": 107}, "end": {"metals_about_the_emptied_site": "InGa2"}, "end_over_the_start_eV": {"r²SCAN": 0.44, "HSE06": 0.4, "DD-PBE0": 0.36, "HISS": 0.28, "HSE06, relaxed": 0.34}, "barrier_eV": {"r²SCAN": 0.74, "HSE06": 0.78, "DD-PBE0": 0.77, "HISS": 0.75, "HSE06, relaxed": 0.78}, "barrier's_range_across_methods": {"eV": 0.03, "percent_of_their_mean": 5}, "zero-point_change_eV": 0.01, "other_saddles_that_slow_it": [{"over_r²SCAN's_highest_eV": {"r²SCAN": -0.02, "HSE06": -0.08, "DD-PBE0": -0.12, "HISS": -0.19}, "imaginary_wavenumber_cm⁻¹": 80, "zero-point_change_eV": 0.04, "prefactor_THz": {"100 °C": 3.5, "250 °C": 4.9, "400 °C": 5.7}}], "rates": {"100 °C": {"prefactor_THz": 26.0, "log10_of_the_rate_per_second": {"r²SCAN": 2.6, "HSE06": 2.8, "DD-PBE0": 2.9, "HISS": 3.3, "HSE06, relaxed": 2.7}, "range_in_decades": 0.7}, "250 °C": {"prefactor_THz": 32.0, "log10_of_the_rate_per_second": {"r²SCAN": 5.6, "HSE06": 5.7, "DD-PBE0": 5.9, "HISS": 6.3, "HSE06, relaxed": 5.7}, "range_in_decades": 0.7}, "400 °C": {"prefactor_THz": 35.0, "log10_of_the_rate_per_second": {"r²SCAN": 7.2, "HSE06": 7.3, "DD-PBE0": 7.5, "HISS": 7.9, "HSE06, relaxed": 7.3}, "range_in_decades": 0.6}}, "notes": ["Its rates count the other saddle given too, while the barrier and the prefactor beside them are those of r²SCAN's highest alone. A height over it is from single points at both saddles, as the search left them, with spin tested only at a narrow gap. Relaxed HSE06 takes HSE06's."]}, {"hop": "the vacancy moves", "saddles_on_the_way": 4, "at_the_highest": "a rearrangement on the way", "film's_change": {"furthest_move": "O by 2.20 Å", "move_over_0.5_Å": "13 O and 2 Ga", "bonds_broken": "3 In–O and 7 Ga–O", "bonds_made": "7 In–O and 6 Ga–O"}, "saddle": {"its_unstable_mode_moves_most": "O", "moving_O's_metals": "Ga at 1.91 Å (5 O), Ga at 1.95 Å (5 O), In at 2.63 Å (5 O)", "atoms_within_3.5_Å_of_the_moving_O_xyz": "O 0.00 0.00 0.00; Ga -0.22 1.08 -1.56; Ga 1.59 0.98 0.57; Ga -0.53 -1.90 -1.46; O 0.85 2.34 -0.62; In -0.74 0.92 2.35; O -0.31 -0.48 -2.63; O 2.61 -0.78 0.29; O -0.75 -1.16 2.51; O 1.23 1.51 2.36; O -1.84 2.16 1.16; O -1.16 -2.85 0.04; O -2.91 0.04 -1.26; Ga -1.99 -2.21 1.54; O -1.64 2.25 -2.00", "imaginary_wavenumber_cm⁻¹": 116}, "end": {"metals_about_the_emptied_site": "In2Ga2"}, "end_over_the_start_eV": {"r²SCAN": 1.23, "HSE06": 1.28, "DD-PBE0": 1.25, "HISS": 1.29, "HSE06, relaxed": 1.28}, "barrier_eV": {"r²SCAN": 1.46, "HSE06": 1.47, "DD-PBE0": 1.44, "HISS": 1.45, "HSE06, relaxed": 1.48}, "barrier's_range_across_methods": {"eV": 0.05, "percent_of_their_mean": 3}, "zero-point_change_eV": 0.02, "rates": {"100 °C": {"prefactor_THz": 4.9, "log10_of_the_rate_per_second": {"r²SCAN": -7.0, "HSE06": -7.2, "DD-PBE0": -6.7, "HISS": -6.9, "HSE06, relaxed": -7.3}, "range_in_decades": 0.6}, "250 °C": {"prefactor_THz": 5.9, "log10_of_the_rate_per_second": {"r²SCAN": -1.3, "HSE06": -1.4, "DD-PBE0": -1.1, "HISS": -1.2, "HSE06, relaxed": -1.5}, "range_in_decades": 0.4}, "400 °C": {"prefactor_THz": 6.4, "log10_of_the_rate_per_second": {"r²SCAN": 1.9, "HSE06": 1.8, "DD-PBE0": 2.0, "HISS": 2.0, "HSE06, relaxed": 1.7}, "range_in_decades": 0.3}}}, {"hop": "the vacancy moves", "saddles_on_the_way": 4, "at_the_highest": "a rearrangement on the way", "film's_change": {"furthest_move": "O by 3.00 Å", "move_over_0.5_Å": "10 O, 2 Ga and 1 In", "bonds_broken": "5 In–O and 7 Ga–O", "bonds_made": "9 In–O and 5 Ga–O"}, "saddle": {"its_unstable_mode_moves_most": "Ga", "moving_O's_metals": "Ga at 1.85 Å (4 O), Ga at 1.93 Å (5 O), Ga at 2.17 Å (5 O)", "atoms_within_3.5_Å_of_the_moving_O_xyz": "O 0.00 0.00 0.00; Ga 0.56 -1.42 -1.05; Ga -1.76 0.34 0.72; Ga -0.47 1.31 -1.66; O -1.63 1.89 -0.35; O 0.07 -0.28 -2.52; Ga 1.86 1.79 0.27; O 0.67 -0.59 2.69; O 1.02 2.40 -1.25; O -2.09 -1.36 1.57; O -1.53 1.06 2.43; Ga -0.55 -1.88 2.36; O -0.58 -2.84 -1.29; O 2.29 -1.93 -1.10; O 1.41 2.13 2.01; O 0.37 -3.01 1.20; O 3.25 0.64 -0.07; Ga 0.18 1.12 3.23", "imaginary_wavenumber_cm⁻¹": 118}, "end": {"metals_about_the_emptied_site": "InGa2"}, "end_over_the_start_eV": {"r²SCAN": -1.19, "HSE06": -1.18, "DD-PBE0": -1.21, "HISS": -1.29, "HSE06, relaxed": -1.16}, "barrier_eV": {"r²SCAN": 1.59, "HSE06": 1.59, "DD-PBE0": 1.59, "HISS": 1.61, "HSE06, relaxed": 1.59}, "barrier's_range_across_methods": {"eV": 0.02, "percent_of_their_mean": 1}, "zero-point_change_eV": 0.02, "other_saddles_that_slow_it": [{"over_r²SCAN's_highest_eV": {"r²SCAN": -0.06, "HSE06": -0.11, "DD-PBE0": -0.14, "HISS": -0.22}, "imaginary_wavenumber_cm⁻¹": 52, "zero-point_change_eV": 0.05, "prefactor_THz": {"100 °C": 0.37, "250 °C": 0.53, "400 °C": 0.62}}], "rates": {"100 °C": {"prefactor_THz": 3.8, "log10_of_the_rate_per_second": {"r²SCAN": -9.3, "HSE06": -9.1, "DD-PBE0": -8.9, "HISS": -9.1, "HSE06, relaxed": -9.1}, "range_in_decades": 0.4}, "250 °C": {"prefactor_THz": 4.6, "log10_of_the_rate_per_second": {"r²SCAN": -3.2, "HSE06": -3.0, "DD-PBE0": -2.8, "HISS": -2.9, "HSE06, relaxed": -2.9}, "range_in_decades": 0.4}, "400 °C": {"prefactor_THz": 5.0, "log10_of_the_rate_per_second": {"r²SCAN": 0.2, "HSE06": 0.4, "DD-PBE0": 0.6, "HISS": 0.6, "HSE06, relaxed": 0.4}, "range_in_decades": 0.4}}, "notes": ["Its rates count the other saddle given too, while the barrier and the prefactor beside them are those of r²SCAN's highest alone. A height over it is from single points at both saddles, as the search left them, with spin tested only at a narrow gap. Relaxed HSE06 takes HSE06's."]}]}, {"charge": "0", "start": {"vacant_O_site_in_the_perfect_film": {"its_metals_(and_how_many_O_each_has)": "Ga at 1.91 Å (4 O), Ga at 2.06 Å (5 O), Ga at 2.07 Å (5 O), In at 2.33 Å (6 O)", "Bader_charge_e": -1.33, "electron's_potential_energy_over_the_mean_at_O_eV": -0.27}, "trapped_electrons": {"of_the_highest_filled_level": "Ga with 3 O has 26% (and gains 0.79 e), In with 5 O has 14% (and gains 0.37 e)", "closest_of_those_metals": "Ga–In at 2.81 Å, against 3.79 in the perfect film"}}, "search": "13 relaxations at neighbouring places, 15 NEBs and 17 saddles", "ionising": "It can give electrons to the conduction band. In r²SCAN the lowest such way found has its top 0.34 eV over the start. That is only an upper bound, and has no rate, since the band lies well over its true edge at this k-point. That way is lower than any hop that was found at this charge, so in r²SCAN it would probably ionise first.", "hops": [{"hop": "the vacancy moves", "saddles_on_the_way": 2, "at_the_highest": "a rearrangement on the way", "film's_change": {"furthest_move": "O by 2.15 Å", "move_over_0.5_Å": "1 O and 2 Ga", "bonds_broken": "1 In–O and 2 Ga–O", "bonds_made": "1 In–O and 4 Ga–O"}, "saddle": {"its_unstable_mode_moves_most": "Ga", "moving_O's_metals": "Ga at 1.92 Å (4 O), Ga at 1.94 Å (4 O), In at 2.28 Å (6 O), In at 2.35 Å (5 O)", "atoms_within_3.5_Å_of_the_moving_O_xyz": "O 0.00 0.00 0.00; Ga -0.28 -0.88 -1.69; Ga -0.06 -1.12 1.59; In 2.06 0.95 0.24; In -2.20 0.78 0.30; O -1.94 -1.36 1.02; O 1.23 0.09 2.50; O -0.15 0.63 -2.73; O 1.19 -2.01 -1.63; O -2.60 0.31 -1.72; O 1.31 2.80 0.85; O -1.50 2.83 0.43; O 2.48 0.95 -1.87; O 3.31 -0.62 0.77", "imaginary_wavenumber_cm⁻¹": 129}, "end": {"trapped_electrons": {"of_the_highest_filled_level": "In with 3 O has 25% (and gains 0.72 e), Ga with 4 O has 16% (and gains 0.44 e)", "closest_of_those_metals": "In–Ga at 2.63 Å, against 3.08 in the perfect film"}, "metals_about_the_emptied_site": "InGa2"}, "end_over_the_start_eV": {"r²SCAN": -0.27, "HSE06": -0.3, "DD-PBE0": -0.31, "HISS": -0.29, "HSE06, relaxed": -0.31}, "barrier_eV": {"r²SCAN": 1.23, "HSE06": 1.47, "DD-PBE0": 1.68, "HISS": 1.98, "HSE06, relaxed": 1.47}, "barrier's_range_across_methods": {"eV": 0.75, "percent_of_their_mean": 48}, "zero-point_change_eV": -0.07, "rates": {"100 °C": {"prefactor_THz": 430.0, "log10_of_the_rate_per_second": {"DD-PBE0": -8.1}}, "250 °C": {"prefactor_THz": 350.0, "log10_of_the_rate_per_second": {"DD-PBE0": -1.6}}, "400 °C": {"prefactor_THz": 330.0, "log10_of_the_rate_per_second": {"DD-PBE0": 1.9}}}, "notes": ["At the saddle, in r²SCAN, HSE06, HISS and relaxed HSE06, the highest filled level lies over the conduction edge or within 0.3 eV of it, so in a larger cell the band may take its electrons."]}]}], "note_on_the_runs": "A run of rough relaxations has up to four, with the time of all and the steps of the longest.", "run_times": ["rough r²SCAN relaxations of a search, in our DFT code, 7 runs (179 atoms): 98 to 1,157 s each on 4 vCPUs (AMD EPYC, Intel Xeon).", "rough r²SCAN bands, with their saddles and descents, in our DFT code, 27 runs (179 atoms): 127 to 4,327 s each on 8 vCPUs (AMD EPYC, Intel Xeon).", "rough r²SCAN bands, with their saddles and descents, in our DFT code, 21 runs (179 atoms): 274 to 6,353 s each on 4 vCPUs (AMD EPYC, Intel Xeon).", "r²SCAN saddle search and single point, in our DFT code, 6 runs (179 atoms): 273 to 1,149 s each on 8 vCPUs (AMD EPYC, Intel Xeon).", "single points in HSE06, DD-PBE0, HISS, with the search for lower states, in our DFT code, 8 runs (179 atoms): 41 to 112 s each on one H100.", "HSE06 saddle search and single point, in our DFT code, 4 runs (179 atoms): 29 to 33 s each on one H100.", "r²SCAN relaxation and single point, in our DFT code, 4 runs (179 atoms): 259 to 396 s each on 8 vCPUs (AMD EPYC, Intel Xeon).", "HSE06 relaxation and single point, in our DFT code, 4 runs (179 atoms): 22 to 27 s each on one H100.", "the whole cell's rough r²SCAN force constants, by finite differences, in our DFT code, 8 runs (179 atoms): 182 to 241 s each on one H100.", "single points in r²SCAN, HSE06, DD-PBE0, HISS, with the search for lower states, in our DFT code, 4 runs (179 atoms): 42 to 60 s each on one H100."]}